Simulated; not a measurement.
{"formula": "CaGa6Se10", "space_group": "C2", "property": "effective masses", "method": {"name": "r²SCAN+rVV10 without spin–orbit coupling or phonons, as the bare bands' conductivity masses, averaged over each edge's carriers at 300 K", "program": "The DFT code and BoltzTraP2 26.3.1", "known_error": "In our tests against HSE06 with spin–orbit coupling, r²SCAN's mean masses were 8% off for the electrons of 12 semiconductors and 13% off for the holes of nine, which were mostly too light."}, "notes": ["A carrier's mass is the harmonic mean over directions.", "The distance to the next band is the least at one k-point, among the states within 0.1 eV of the edge.", "The remaining notes are on the crystal's structure and ground state.", "The gap in r²SCAN+rVV10 is typically 20 to 30% too narrow, by our tests."], "structure": {"cell": {"a": 13.613, "b": 13.5, "c": 9.466, "beta": 89.81}, "sites": [["Ca", "4c", 0.1303, -0.0018, 0.2471], ["Ga", "4c", 0.0413, 0.3384, 0.1666], ["Ga", "4c", 0.0463, 0.8224, 0.6696], ["Ga", "4c", 0.1433, 0.1455, 0.9237], ["Ga", "4c", 0.2071, 0.759, 0.3782], ["Ga", "4c", 0.2186, 0.4728, 0.3402], ["Ga", "4c", 0.245, 0.7137, 0.7571], ["Se", "2a", 0, 0.0479, 0], ["Se", "2b", 0, 0.9483, 0.5], ["Se", "4c", 0.0616, 0.5012, 0.2455], ["Se", "4c", 0.0925, 0.7855, 0.1872], ["Se", "4c", 0.0909, 0.2124, 0.331], ["Se", "4c", 0.1249, 0.3227, 0.9306], ["Se", "4c", 0.1231, 0.675, 0.5724], ["Se", "4c", 0.1759, 0.1234, 0.6713], ["Se", "4c", 0.1793, 0.8755, 0.8247], ["Se", "4c", 0.2091, 0.4131, 0.5811], ["Se", "4c", 0.22, 0.5923, 0.9362]], "relaxed_in": "r²SCAN+rVV10", "starting_structure": "a guess, made by putting other elements into another crystal's structure, and relaxing or resizing it with learned potentials"}, "values": {"electron_mass_mₑ": 0.22, "electron_masses_by_direction_mₑ": {"at 24° from the normal to the ab plane": 0.21, "along b": 0.22, "at 11° from [101]": 0.23}, "electron_density_of_states_mass_mₑ": 0.21, "effective_density_of_conduction_states_at_300_K_per_cm3": 2.4e+18, "conduction_bottom_at": "Γ", "distance_to_the_next_conduction_band_eV": 0.57, "hole_mass_mₑ": 2.8, "hole_masses_by_direction_mₑ": {"at 26° from [10−1]": 1.2, "at 6° from [101]": 6.7, "along b": 15}, "hole_density_of_states_mass_mₑ": 3.3, "effective_density_of_valence_states_at_300_K_per_cm3": 1.5e+20, "valence_top_at": "Γ", "distance_to_the_next_valence_band_eV": 0.06}, "ground_state": {"method": "r²SCAN+rVV10", "program": "dft", "energy_above_hull_meV_per_atom": 8, "magnetic_order": "none"}, "run_times": {"this_property": ["r²SCAN+rVV10 single point with band energies, 6 runs (34 atoms, 18 k-points): from 44 s (bands at 20 k-points) to 14 min (bands at 261 k-points) on 16 vCPUs, summing to 37 min.", "BoltzTraP2, band interpolation and Boltzmann transport (34 atoms, 6 bands, 539 irreducible k-points): 7 s on 4 vCPUs (AMD EPYC).", "Together these used 10 vCPU-hours."]}}